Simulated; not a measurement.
{"series": "The 180° wall on (11-20), the armchair inversion boundary, in ZnO with about 8% of its Zn replaced, in arrangement 1", "what_changes": "the guests", "about": "These values are gathered from the members' own records, and the series may have further members that aren't given here. A pair of members is compared in the methods that have both. The methods disagree on it if two put it in opposite orders, each by more than any stated margin, and it's otherwise too close to tell if one is within that margin. Signs are counted likewise. A percentage is null where the mean size is within the margin. Agreement between methods doesn't show that they're right.", "quantities": [{"quantity": "the wall's energy, in mJ/m²", "methods_and_checks": ["Plane-wave PAW DFT at 0 K in the DFT code. The structures are r²SCAN+rVV10's, and the other methods are single points on those, scaled to their own lattices. No directly measured wall energy was found to check these against."], "members": [{"member": "Be", "r²SCAN+rVV10": 218.0, "r²SCAN": 198.0, "PBEsol": 193.0, "LDA": 223.0, "HSE06": 174.0}, {"member": "Ca", "r²SCAN+rVV10": 188.0, "r²SCAN": 171.0, "PBEsol": 165.0, "LDA": 191.0, "HSE06": 149.0}, {"member": "Cd", "r²SCAN+rVV10": 202.0, "r²SCAN": 182.0, "PBEsol": 176.0, "LDA": 204.0, "HSE06": 158.0}, {"member": "Mg", "r²SCAN+rVV10": 209.0, "r²SCAN": 190.0, "PBEsol": 184.0, "LDA": 213.0, "HSE06": 166.0}], "agreement": {"margin": 10.0, "all methods": {"on_each_member's_sign": {"agree": 4, "disagree": 0}, "on_each_pair's_order": {"agree": 3, "disagree": 0, "too_close_to_tell": 3}}, "r²SCAN against r²SCAN+rVV10": {"on_each_member's_sign": {"agree": 4, "disagree": 0}, "on_each_pair's_order": {"agree": 4, "disagree": 0, "too_close_to_tell": 2}, "mean_difference": -19.0, "mean_absolute_difference_as_percent_of_the_mean_size": 9.3, "mean_absolute_difference_in_changes_between_members_as_percent_of_their_mean_size": 10.3}, "PBEsol against r²SCAN+rVV10": {"on_each_member's_sign": {"agree": 4, "disagree": 0}, "on_each_pair's_order": {"agree": 4, "disagree": 0, "too_close_to_tell": 2}, "mean_difference": -24.8, "mean_absolute_difference_as_percent_of_the_mean_size": 12.1, "mean_absolute_difference_in_changes_between_members_as_percent_of_their_mean_size": 9.3}, "LDA against r²SCAN+rVV10": {"on_each_member's_sign": {"agree": 4, "disagree": 0}, "on_each_pair's_order": {"agree": 4, "disagree": 0, "too_close_to_tell": 2}, "mean_difference": 3.5, "mean_absolute_difference_as_percent_of_the_mean_size": 1.7, "mean_absolute_difference_in_changes_between_members_as_percent_of_their_mean_size": 10.3}, "HSE06 against r²SCAN+rVV10": {"on_each_member's_sign": {"agree": 4, "disagree": 0}, "on_each_pair's_order": {"agree": 3, "disagree": 0, "too_close_to_tell": 3}, "mean_difference": -42.5, "mean_absolute_difference_as_percent_of_the_mean_size": 20.8, "mean_absolute_difference_in_changes_between_members_as_percent_of_their_mean_size": 16.5}}}, {"quantity": "the mean barrier to one step of the wall, in mJ/m²", "methods_and_checks": ["Plane-wave PAW DFT at 0 K in the DFT code. The structures are r²SCAN+rVV10's, and the other methods are single points on those, scaled to their own lattices. These barriers are for a periodic cell, and none has been checked against a measurement. In AlN eight defects' effects on one changed by 100% of their mean size, on average, in a cell of twice the area. The wall was held flat, so that all the rows of atoms in one plane reverse together. A wall that moves row by row meets lower barriers."], "members": [{"member": "Be", "r²SCAN+rVV10": 137.0, "r²SCAN": 135.0, "PBEsol": 137.0, "LDA": 153.0, "HSE06": 134.0}, {"member": "Ca", "r²SCAN+rVV10": 114.0, "r²SCAN": 113.0, "PBEsol": 111.0, "LDA": 124.0, "HSE06": 114.0}, {"member": "Cd", "r²SCAN+rVV10": 131.0, "r²SCAN": 129.0, "PBEsol": 128.0, "LDA": 143.0, "HSE06": 129.0}, {"member": "Mg", "r²SCAN+rVV10": 131.0, "r²SCAN": 129.0, "PBEsol": 128.0, "LDA": 143.0, "HSE06": 128.0}], "agreement": {"margin": 10.0, "all methods": {"on_each_member's_sign": {"agree": 4, "disagree": 0}, "on_each_pair's_order": {"agree": 3, "disagree": 0, "too_close_to_tell": 3}}, "r²SCAN against r²SCAN+rVV10": {"on_each_member's_sign": {"agree": 4, "disagree": 0}, "on_each_pair's_order": {"agree": 3, "disagree": 0, "too_close_to_tell": 3}, "mean_difference": -1.75, "mean_absolute_difference_as_percent_of_the_mean_size": 1.4, "mean_absolute_difference_in_changes_between_members_as_percent_of_their_mean_size": 4.3}, "PBEsol against r²SCAN+rVV10": {"on_each_member's_sign": {"agree": 4, "disagree": 0}, "on_each_pair's_order": {"agree": 3, "disagree": 0, "too_close_to_tell": 3}, "mean_difference": -2.25, "mean_absolute_difference_as_percent_of_the_mean_size": 1.8, "mean_absolute_difference_in_changes_between_members_as_percent_of_their_mean_size": 13.0}, "LDA against r²SCAN+rVV10": {"on_each_member's_sign": {"agree": 4, "disagree": 0}, "on_each_pair's_order": {"agree": 3, "disagree": 0, "too_close_to_tell": 3}, "mean_difference": 12.5, "mean_absolute_difference_as_percent_of_the_mean_size": 9.7, "mean_absolute_difference_in_changes_between_members_as_percent_of_their_mean_size": 26.1}, "HSE06 against r²SCAN+rVV10": {"on_each_member's_sign": {"agree": 4, "disagree": 0}, "on_each_pair's_order": {"agree": 3, "disagree": 0, "too_close_to_tell": 3}, "mean_difference": -2.0, "mean_absolute_difference_as_percent_of_the_mean_size": 1.6, "mean_absolute_difference_in_changes_between_members_as_percent_of_their_mean_size": 14.5}}}]}